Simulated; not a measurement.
{"series": "Adsorption of the methylaluminium chlorides on bare monoclinic WO₃(001)", "what_changes": "the number of Cl", "about": "These values are gathered from the members' own records, and the series may have further members that aren't given here. A pair of members is compared in the methods that have both. The methods disagree on it if two put it in opposite orders, each by more than any stated margin, and it's otherwise too close to tell if one is within that margin. Signs are counted likewise. A percentage is null where the mean size is within the margin. Agreement between methods doesn't show that they're right.", "quantities": [{"quantity": "adsorption energy, in eV", "methods_and_checks": ["Plane-wave PAW DFT, with one adsorbate in a periodic slab's cell. A learned potential proposed the poses, r²SCAN+rVV10 relaxed the best, and the other functionals took its lowest structure, which they relaxed again on metals and left as it was elsewhere, so another form may be lower in them. Each value is for the lowest structure found in which the adsorbate stays whole, counted from the clean slab and the free adsorbate, and is negative for binding. A member that reacted in every start, or in effect in its lowest structure, is missing. Reactions weren't searched for and no barrier was calculated, so a member with no remark on a lower product may be only metastable too. Members can also differ in their cell, as each one's coverage shows, and unlike surfaces in their slab's thickness and in how fully they're ended."], "members": [{"member": "AlMe3", "note": "0.9 per nm²; Al bonded to the surface's O at 1.92 Å; counted from the monomer, though its vapour can be largely dimers; the search also met a lower product of a reaction, at -2.56 eV in r²SCAN+rVV10; that product may have a partly filled band, so its energy may depend more than usual on the coverage; its class is unchecked against measurements; its own record has a doubt", "r²SCAN+rVV10": -1.28, "rev-vdW-DF2": -1.02, "RPBE-D3": -0.87, "HSE06-D3": -1.09}, {"member": "AlMe2Cl", "note": "0.9 per nm²; Al bonded to the surface's O at 1.86 Å; counted from the monomer, though its vapour can be largely dimers; the search also met a lower product of a reaction, at -2.68 eV in r²SCAN+rVV10; that product may have a partly filled band, so its energy may depend more than usual on the coverage; its class is unchecked against measurements; its own record has a doubt", "r²SCAN+rVV10": -1.79, "rev-vdW-DF2": -1.54, "RPBE-D3": -1.13, "HSE06-D3": -1.58, "ωB97M-V": -1.66}, {"member": "AlCl3", "note": "0.9 per nm²; Al bonded to the surface's O at 1.78 Å; counted from the monomer, though its vapour can be largely dimers; its class is unchecked against measurements", "r²SCAN+rVV10": -2.12, "rev-vdW-DF2": -1.76, "RPBE-D3": -1.37, "HSE06-D3": -2.0, "ωB97M-V": -2.04}], "agreement": {"margin": 0.05, "all methods": {"on_each_member's_sign": {"agree": 3, "disagree": 0}, "on_each_pair's_order": {"agree": 3, "disagree": 0}}, "rev-vdW-DF2 against r²SCAN+rVV10": {"on_each_member's_sign": {"agree": 3, "disagree": 0}, "on_each_pair's_order": {"agree": 3, "disagree": 0}, "mean_difference": 0.29, "mean_absolute_difference_as_percent_of_the_mean_size": 16.8, "mean_absolute_difference_in_changes_between_members_as_percent_of_their_mean_size": 13.1}, "RPBE-D3 against r²SCAN+rVV10": {"on_each_member's_sign": {"agree": 3, "disagree": 0}, "on_each_pair's_order": {"agree": 3, "disagree": 0}, "mean_difference": 0.607, "mean_absolute_difference_as_percent_of_the_mean_size": 35.1, "mean_absolute_difference_in_changes_between_members_as_percent_of_their_mean_size": 40.5}, "HSE06-D3 against r²SCAN+rVV10": {"on_each_member's_sign": {"agree": 3, "disagree": 0}, "on_each_pair's_order": {"agree": 3, "disagree": 0}, "mean_difference": 0.173, "mean_absolute_difference_as_percent_of_the_mean_size": 10.0, "mean_absolute_difference_in_changes_between_members_as_percent_of_their_mean_size": 10.7}, "ωB97M-V against r²SCAN+rVV10": {"on_each_member's_sign": {"agree": 2, "disagree": 0}, "on_each_pair's_order": {"agree": 1, "disagree": 0}, "mean_difference": 0.105, "mean_absolute_difference_as_percent_of_the_mean_size": 5.4, "mean_absolute_difference_in_changes_between_members_as_percent_of_their_mean_size": 15.2}}}]}